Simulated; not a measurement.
{"title": "Ordered monolayers of R–COOH (R = butyl) on bare Ti(0001)", "method": "Plane-wave PAW DFT in VASP 6.6.1, at 0 K with no vibrations. rev-vdW-DF2 relaxed the structures, and r²SCAN+rVV10, optB88-vdW and BEEF-vdW are single points on those. The three vdW-DFs use VASP's recommended PAW datasets at 500 eV, and r²SCAN+rVV10 harder ones at 600 eV. The single points have real-space projectors, a dipole correction and on a metal a finer mesh of k-points than the relaxations. Smearing is Gaussian, of 0.15 eV on a metal and otherwise 0.03, and energies are extrapolated to none. At each density, rigid molecules with extended chains were packed from random starts, the learned potential PET-MAD-S with D3 relaxed and varied the best of those, and DFT relaxed the lowest few. The free molecule is the lowest of up to four conformers, with its chain extended. A second search on the potential began from the lowest arrangements of the heads and their protons that it had found with ethyl tails.", "known_errors": "This kind of calculation missed our marks against measured monolayers, each of which was compared at its measured density, or else at the one with the lowest energy per molecule. For 33 layers the change of work function was off by 0.5 to 0.6 eV (69 to 87%, by the functional), mostly too negative, which is about as poor as guessing one value. Only 8 of those were measured from a clean face, and there rev-vdW-DF2 was off by 0.4 eV (56%). The tilts of 22 were off by 23° (109%), mostly too large. The thicknesses of 13 were off by 18%, and the densities of 18 by 19%, both mostly too small. The energies are unchecked. A second, harder search of 55 random layers found a packing over 0.1 eV lower for 3 of them, by up to 0.3 eV (16%). It moved their changes of work function, which depend strongly on the packing, by about 0.14 eV (12%) on average, and by up to 1.6 eV. Finer k-points moved 16 layers' energies by at most 0.02 eV (0.3% on average). The layer is a perfect crystal with at most three molecules in its cell, on a flat face. So small a cell can space the heads unevenly, which overstates a layer's crowding. A real layer has disordered chains, domains and pinholes, and may rebuild the face, as thiolates do on Cu, Ag and Au by binding adatoms. The search started from the stated form of the head, with acidic protons free to move, so another form may be lower. No barrier to forming the layer, or to its falling apart, was calculated. The energies leave out the entropy that a gas loses on binding, and any solvent, so they don't by themselves say which density forms. ", "face": {"name": "bare Ti(0001)", "made": "The slab was cut from the bulk crystal, with 4 atomic layers. The lowest 2 are held at the bulk's places. It keeps the lattice constants of r²SCAN+rVV10, and was relaxed again in each layer's own cell.", "caveat": "This slab's lowest state is magnetic in r²SCAN+rVV10, and more weakly so in RPBE, which wasn't checked against a measurement. The values here are with no spin."}, "molecule": {"formula": "C₅H₁₀O₂", "smiles": "OC(=O)CCCC", "R": "butyl"}, "equation": "R–COOH → RCOO* + ½ H₂", "notation": "* marks what is on the face, and a negative energy is downhill from the clean face and the gas. A tilt is from the face's normal, and the thickness runs from the clean face's highest atom to each molecule's highest, both other than H, and is averaged over the cell's molecules. The change of work function is that of the vacuum level over the face, against that under the slab.", "layers": [{"molecules_per_nm²": 5.39, "area_per_molecule_Å²": 18.6, "molecules_in_the_cell": 2, "k_points": "6×9", "energy_of_the_equation_per_molecule_eV": {"rev-vdW-DF2": -4.77, "r²SCAN+rVV10": -5.23, "optB88-vdW": -5.02, "BEEF-vdW": -4.04}, "energy_per_area_in_rev-vdW-DF2_eV_per_nm²": -25.7, "change_of_work_function_eV": {"rev-vdW-DF2": -1.43, "r²SCAN+rVV10": -1.69, "optB88-vdW": -1.35, "BEEF-vdW": -1.26}, "work_function_of_the_clean_slab_eV": {"rev-vdW-DF2": 4.59, "r²SCAN+rVV10": 4.63, "optB88-vdW": 4.58, "BEEF-vdW": 4.53}, "tilt_of_each_tail_degrees": [32, 42], "thickness_Å": 6.2, "gauche_bonds_within_the_cell's_tails": 0, "each_molecule's_bonds_to_the_face_Å": ["O–Ti 2.05, O–Ti 2.06, O–Ti 2.07, O–Ti 2.11, O–Ti 2.13, O–Ti 2.17, C–Ti 2.31, C–Ti 2.40, C–Ti 2.53", "O–Ti 2.02, O–Ti 2.05, O–Ti 2.06, O–Ti 2.11, O–Ti 2.20, C–Ti 2.29, C–Ti 2.32, O–Ti 2.42, C–Ti 2.52"], "packings_relaxed_with_the_potential": 236, "DFT's_other_packings_above_it_eV_per_molecule": [0.25, 0.26, 0.42], "doubts": ["Some of these results are doubtful; see the notes after them."], "notes_on_the_results": {"doubts": ["A carboxylate has bent over, and binds through its carbon too, with two single C–O bonds. Its dipole is unlike the upright form's.", "A run with spin in rev-vdW-DF2, on the relaxations' k-points, kept 2.9 μB a cell, which the values leave out."]}}, {"molecules_per_nm²": 4.49, "area_per_molecule_Å²": 22.3, "molecules_in_the_cell": 1, "k_points": "9×9", "energy_of_the_equation_per_molecule_eV": {"rev-vdW-DF2": -5.15, "r²SCAN+rVV10": -5.63, "optB88-vdW": -5.39, "BEEF-vdW": -4.53}, "energy_per_area_in_rev-vdW-DF2_eV_per_nm²": -23.1, "change_of_work_function_eV": {"rev-vdW-DF2": -1.45, "r²SCAN+rVV10": -1.7, "optB88-vdW": -1.38, "BEEF-vdW": -1.29}, "work_function_of_the_clean_slab_eV": {"rev-vdW-DF2": 4.59, "r²SCAN+rVV10": 4.62, "optB88-vdW": 4.58, "BEEF-vdW": 4.53}, "tilt_of_each_tail_degrees": [43], "thickness_Å": 5.8, "gauche_bonds_within_the_cell's_tails": 0, "each_molecule's_bonds_to_the_face_Å": ["O–Ti 2.06, O–Ti 2.06, O–Ti 2.08, O–Ti 2.11, O–Ti 2.18, O–Ti 2.25, C–Ti 2.32, C–Ti 2.33, C–Ti 2.52"], "packings_relaxed_with_the_potential": 200, "DFT's_other_packings_above_it_eV_per_molecule": [0.02, 0.07], "doubts": ["Some of these results are doubtful; see the notes after them."], "notes_on_the_results": {"doubts": ["A carboxylate has bent over, and binds through its carbon too, with two single C–O bonds. Its dipole is unlike the upright form's.", "A run with spin in rev-vdW-DF2, on the relaxations' k-points, kept 2.1 μB a cell, which the values leave out."]}}, {"molecules_per_nm²": 3.85, "area_per_molecule_Å²": 26.0, "molecules_in_the_cell": 2, "k_points": "4×8", "energy_of_the_equation_per_molecule_eV": {"rev-vdW-DF2": -5.19, "r²SCAN+rVV10": -5.65, "optB88-vdW": -5.41, "BEEF-vdW": -4.59}, "energy_per_area_in_rev-vdW-DF2_eV_per_nm²": -20.0, "change_of_work_function_eV": {"rev-vdW-DF2": -1.52, "r²SCAN+rVV10": -1.78, "optB88-vdW": -1.46, "BEEF-vdW": -1.38}, "work_function_of_the_clean_slab_eV": {"rev-vdW-DF2": 4.58, "r²SCAN+rVV10": 4.62, "optB88-vdW": 4.58, "BEEF-vdW": 4.53}, "tilt_of_each_tail_degrees": [55, 41], "thickness_Å": 5.6, "gauche_bonds_within_the_cell's_tails": 0, "each_molecule's_bonds_to_the_face_Å": ["O–Ti 2.06, O–Ti 2.06, O–Ti 2.09, O–Ti 2.10, O–Ti 2.15, O–Ti 2.22, C–Ti 2.30, C–Ti 2.31, C–Ti 2.52", "O–Ti 2.07, O–Ti 2.08, O–Ti 2.09, O–Ti 2.10, O–Ti 2.16, O–Ti 2.20, C–Ti 2.34, C–Ti 2.34, C–Ti 2.54"], "packings_relaxed_with_the_potential": 240, "DFT's_other_packings_above_it_eV_per_molecule": [0.1, 0.32, 0.34], "doubts": ["Some of these results are doubtful; see the notes after them."], "notes_on_the_results": {"doubts": ["A carboxylate has bent over, and binds through its carbon too, with two single C–O bonds. Its dipole is unlike the upright form's.", "A run with spin in rev-vdW-DF2, on the relaxations' k-points, kept 3.9 μB a cell, which the values leave out."]}}], "between_the_densities": {"molecules_per_nm²_with_the_lowest_energy_per_molecule": {"rev-vdW-DF2": 3.85, "r²SCAN+rVV10": 3.85, "optB88-vdW": 3.85, "BEEF-vdW": 3.85}, "one_density_is_within_0.05_eV_of_the_lowest_in_every_method": true, "energy_of_each_added_molecule_eV": {"from 3.85 to 4.49 per nm²": {"rev-vdW-DF2": -4.9, "r²SCAN+rVV10": -5.5, "optB88-vdW": -5.3, "BEEF-vdW": -4.2}, "from 4.49 to 5.39 per nm²": {"rev-vdW-DF2": -2.9, "r²SCAN+rVV10": -3.3, "optB88-vdW": -3.2, "BEEF-vdW": -1.6}}, "note": "An added molecule's energy is a small difference between two layers, which magnifies their errors several times."}, "structure_of_one_layer": {"molecules_per_nm²": 4.49, "cell_Å": [[4.391, 2.535, 0.0], [-4.391, 2.535, 0.0], [0.0, 0.0, 36.0]], "atoms_Å": ["Ti 0.00 1.69 1.00 held", "Ti 1.46 0.85 3.31 held", "Ti -0.12 1.80 5.66", "Ti -2.93 3.37 7.66", "Ti 2.93 1.69 1.00 held", "Ti 0.00 3.38 3.31 held", "Ti -1.29 4.32 5.72", "Ti 0.07 3.40 8.03", "Ti -2.93 1.69 1.00 held", "Ti -1.46 0.85 3.31 held", "Ti 1.49 4.07 5.65", "Ti 2.98 3.43 8.01", "O -2.76 4.85 9.10", "C -1.50 4.23 9.54", "O -1.56 2.83 9.16", "C -1.34 4.44 11.03", "C -0.01 3.97 11.61", "C 0.16 4.40 13.07", "C 1.49 3.97 13.68", "H -2.19 3.94 11.56", "H -1.46 5.52 11.20", "H 0.08 2.87 11.52", "H 0.82 4.40 11.00", "H 0.06 5.50 13.13", "H -0.68 3.99 13.67", "H 1.58 4.31 14.72", "H 1.60 2.88 13.67", "H 2.34 4.39 13.12"]}, "run_times": ["rev-vdW-DF2 relaxation of a molecule in VASP, with the learned potential PET-MAD-S choosing the steps, 2 runs (17 atoms): 191 to 204 s each on 32 vCPUs (AMD EPYC).", "single points of a molecule in VASP, in rev-vdW-DF2, optB88-vdW, BEEF-vdW (17 atoms): 233 s on 32 vCPUs (AMD EPYC).", "single points of a molecule in VASP, in r²SCAN+rVV10 (17 atoms): 247 s on 32 vCPUs (Intel Xeon).", "rev-vdW-DF2 relaxation of a molecule in VASP, with the learned potential PET-MAD-S choosing the steps (2 atoms): 160 s on 8 vCPUs (AMD EPYC).", "single points of a molecule in VASP, in rev-vdW-DF2, optB88-vdW, BEEF-vdW (2 atoms): 206 s on 8 vCPUs (AMD EPYC).", "single points of a molecule in VASP, in r²SCAN+rVV10 (2 atoms): 183 s on 8 vCPUs (AMD EPYC).", "search over packings with the learned potential PET-MAD-S and D3, 12 runs (40 to 60 atoms): 158 to 340 s each on 32 vCPUs (AMD EPYC, Intel Xeon).", "rev-vdW-DF2 relaxation in VASP, with the learned potential PET-MAD-S choosing the steps, 8 runs (52 to 60 atoms): 1,072 to 2,078 s each on 32 vCPUs (AMD EPYC, Intel Xeon).", "rev-vdW-DF2 relaxation in VASP, with the learned potential PET-MAD-S choosing the steps, 9 runs (12 to 28 atoms): 940 to 2,069 s each on 16 vCPUs (AMD EPYC).", "single points in VASP, in rev-vdW-DF2, optB88-vdW, BEEF-vdW, 2 runs (52 to 60 atoms): 2,647 to 3,546 s each on 32 vCPUs (AMD EPYC, Intel Xeon).", "single points in VASP, in r²SCAN+rVV10, 6 runs (12 to 60 atoms): 3,757 to 10,904 s each on 32 vCPUs (AMD EPYC).", "single points in VASP, in rev-vdW-DF2, with spin, 2 runs (52 to 60 atoms): 1,192 to 1,323 s each on 32 vCPUs (AMD EPYC).", "single points in VASP, in rev-vdW-DF2, optB88-vdW, BEEF-vdW, 4 runs (12 to 28 atoms): 2,380 to 6,027 s each on 16 vCPUs (AMD EPYC, Intel Xeon).", "search over packings with the learned potential PET-MAD-S and D3, 6 runs (22 to 28 atoms): 115 to 205 s each on 16 vCPUs (AMD EPYC, Intel Xeon).", "single points in VASP, in rev-vdW-DF2, with spin (28 atoms): 1,051 s on 16 vCPUs (AMD EPYC)."]}